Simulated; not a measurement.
{"formula": "NdSI", "space_group": "R-3m", "property": "orbital make-up of the electronic states", "method": {"name": "r²SCAN+rVV10, with Löwdin's projections of the states", "program": "our DFT code", "known_error": "In our tests on 61 crystals, our DFT code and VASP agreed within 0.05 eV on a centre and 1 point on a share nine times in ten, but another choice of orbitals often changes a share by 10 to 60% of itself, and typically moves a centre by 0.1 eV, or by 0.3 for an early metal's d and 0.7 for a metal's p."}, "notes": ["Our DFT code projects the states on free atoms' orbitals, made orthogonal by Löwdin's method, and our own script averages over energy, so counts and shares are approximate.", "A shell's centre is the mean energy of the middle 80% of its filled states, over all its element's atoms, and its marks are the means around their 10% and 90% points. Its count includes its share of the bonds, so a formally empty shell has one too.", "Energies are from the valence-band top, and states are counted down to −17 eV. A shell may have gaps between its marks, so its centre is a mean and needn't be a level. Weight in a distant band can pull a mark far out, and the centre too.", "The shares of the highest filled and the lowest empty state are means over any states that are degenerate with them. Those within 0.3 eV can differ, since a flatter band nearby can outweigh that state.", "The rest of the states lies in shells that aren't named, such as most elements' outer s, or in no orbital, as between the atoms. Most metals' empty p shells aren't projected on, so their neighbours' counts and shares take in part of that weight.", "The d shell of Nd is wide enough to take in part of the neighbours' states, so its weight in the filled states can be too high.", "These states are calculated without spin–orbit coupling, which would split I 5p.", "The remaining notes are on the crystal's structure and ground state.", "Nd is calculated as trivalent, with its 4f electrons held in the core, so their moment and levels are left out. Its PAW file is pslibrary's, regenerated with an added f projector that was set by agreement with VASP.", "The gap in r²SCAN+rVV10 is usually too narrow, but the 4f levels that are left out, above all Pr's and Tb's, can really lie inside a wide gap, and make the real one narrower still.", "With spin–orbit coupling a gap in r²SCAN+rVV10 is usually too narrow, so it needn't be nearer the real one than the gap without.", "The ground state's values with spin–orbit coupling are our DFT code's without it, plus the changes that VASP finds in r²SCAN, since our DFT code can't add it with our PAW files that hold 4f electrons in the core."], "caution": "The crystal's structure or ground state is in some doubt; see the notes after the results.", "structure": {"cell": {"a": 4.624, "c": 32.799}, "sites": [["Nd", "6c", 0, 0, 0.1115], ["S", "6c", 0, 0, 0.1985], ["I", "6c", 0, 0, 0.3837]], "relaxed_in": "r²SCAN+rVV10", "starting_structure": "a guess, made by putting other elements into another crystal's structure, and relaxing or resizing it with learned potentials"}, "values": {"filled_shells": {"Nd 5d": {"electrons_per_atom": 1.8, "centre_eV": null, "lower_mark_eV": null, "upper_mark_eV": -0.9}, "S 3p": {"electrons_per_atom": 4.7, "centre_eV": -1.93, "lower_mark_eV": -3.1, "upper_mark_eV": -0.6}, "I 5p": {"electrons_per_atom": 5.3, "centre_eV": -1.59, "lower_mark_eV": -2.7, "upper_mark_eV": -0.7}}, "shares_within_0.3_eV_of_the_valence_band_top_percent": {"S 3p": 52, "I 5p": 41, "Nd 5d": 5, "the rest": 2}, "shares_within_0.3_eV_of_the_conduction_band_bottom_percent": {"Nd 5d": 84, "S 3p": 5, "I 5p": 4, "the rest": 8}, "shares_of_the_highest_filled_state_percent": {"S 3p": 53, "I 5p": 42, "Nd 5d": 3, "the rest": 2}, "shares_of_the_lowest_empty_state_percent": {"Nd 5d": 85, "I 5p": 6, "S 3p": 4, "the rest": 6}}, "ground_state": {"method": "r²SCAN+rVV10", "program": "our DFT code", "energy_above_hull_meV_per_atom": 0, "magnetic_order_without_4f_moments": "none"}, "notes_on_the_results": {"notes": ["Part of Nd 5d lies far down, among the s bands, which pull its lower mark down to −10.3 eV, and can pull its centre too, which comes out at −2.90 eV, so neither is given as a value.", "The remaining notes are on the crystal's structure and ground state.", "The ground state's band edges weren't searched for again with spin–orbit coupling, so its gap with that may be too wide."]}, "run_times": {"this_property": ["Our DFT code, r²SCAN+rVV10 single point with density of states (6 atoms, 7×7×7 k-mesh, 14×14×14 k-mesh for the density of states): 26 s on 16 vCPUs (Intel Xeon)."]}}